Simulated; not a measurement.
{"formula": "K3LaSb2O6", "space_group": "P-3m1", "property": "orbital make-up of the electronic states", "method": {"name": "r²SCAN, with Löwdin's projections of the states", "program": "our DFT code", "known_error": "In our tests on 61 crystals, our DFT code and VASP agreed within 0.05 eV on a centre and 1 point on a share nine times in ten, but another choice of orbitals often changes a share by 10 to 60% of itself, and typically moves a centre by 0.1 eV, or by 0.3 for an early metal's d and 0.7 for a metal's p."}, "notes": ["Our DFT code projects the states on free atoms' orbitals, made orthogonal by Löwdin's method, and our own script averages over energy, so counts and shares are approximate.", "A shell's centre is the mean energy of the middle 80% of its filled states, over all its element's atoms, and its marks are the means around their 10% and 90% points. Its count includes its share of the bonds, so a formally empty shell has one too.", "What a shell has below the lowest energy that is counted, as in the 2s bands of N, O and F, is left out, so its count can be short.", "Energies are from the valence-band top, and states are counted down to −12 eV, or −17 for K 3p and Sb 5s. A shell may have gaps between its marks, so its centre is a mean and needn't be a level. Weight in a distant band can pull a mark far out, and the centre too.", "The shares of the highest filled and the lowest empty state are means over any states that are degenerate with them. Those within 0.3 eV can differ, since a flatter band nearby can outweigh that state.", "The rest of the states lies in shells that aren't named, such as most elements' outer s, or in no orbital, as between the atoms. Most metals' empty p shells aren't projected on, so their neighbours' counts and shares take in part of that weight.", "The d shell of La is wide enough to take in part of the neighbours' states, so its weight in the filled states can be too high.", "The f shell of La is empty in the free atom, so its count is mixed in from other states, and its weight in the filled states depends much on the projection.", "These states are calculated without spin–orbit coupling, which would split Sb 5p.", "The remaining notes are on the crystal's structure and ground state.", "The gap in r²SCAN is typically 20 to 30% too narrow, by our tests."], "values": {"filled_shells": {"K 3p": {"electrons_per_atom": 6.0, "centre_eV": -12.51, "lower_mark_eV": -12.6, "upper_mark_eV": -12.4}, "La 5d": {"electrons_per_atom": 1.2, "centre_eV": -2.43, "lower_mark_eV": -4.6, "upper_mark_eV": -0.9}, "La 4f": {"electrons_per_atom": 0.3, "centre_eV": -1.65, "lower_mark_eV": -3.5, "upper_mark_eV": -0.4}, "Sb 5s": {"electrons_per_atom": 1.3, "centre_eV": -6.12, "lower_mark_eV": -7.7, "upper_mark_eV": -0.4}, "Sb 5p": {"electrons_per_atom": 1.8, "centre_eV": -2.8, "lower_mark_eV": -3.8, "upper_mark_eV": -0.4}, "O 2p": {"electrons_per_atom": 5.0, "centre_eV": -1.85, "lower_mark_eV": -4.0, "upper_mark_eV": -0.7}}, "shares_within_0.3_eV_of_the_valence_band_top_percent": {"O 2p": 59, "Sb 5p": 18, "Sb 5s": 13, "La 5d": 1, "La 4f": 1, "the rest": 8}, "shares_within_0.3_eV_of_the_conduction_band_bottom_percent": {"Sb 5p": 47, "O 2p": 18, "La 5d": 2, "La 4f": 2, "the rest": 30}, "shares_of_the_highest_filled_state_percent": {"O 2p": 50, "Sb 5p": 24, "Sb 5s": 18, "La 4f": 3, "the rest": 6}, "shares_of_the_lowest_empty_state_percent": {"Sb 5p": 43, "O 2p": 16, "La 5d": 2, "La 4f": 1, "the rest": 37}}, "structure": {"cell": {"a": 6.216, "c": 7.171}, "sites": [["K", "1a", 0, 0, 0], ["K", "2d", "1/3", "2/3", 0.3594], ["La", "1b", 0, 0, 0.5], ["Sb", "2d", "1/3", "2/3", 0.8343], ["O", "6i", 0.1773, 0.8227, 0.7005]], "relaxed_in": "r²SCAN", "starting_structure": "a guess, made by putting other elements into another crystal's structure, and relaxing or resizing it with learned potentials"}, "ground_state": {"method": "r²SCAN", "program": "our DFT code", "energy_above_hull_meV_per_atom": 0, "magnetic_order": "none"}, "notes_on_the_results": {"notes": ["The highest energy at which K 3p holds most of the states is −12.30 eV, and the next band begins 4.75 eV above that."]}, "run_times": {"this_property": ["Our DFT code, r²SCAN single point with density of states (12 atoms, 100 k-points, 968-point k-mesh for the density of states): 13 s on 16 vCPUs (AMD EPYC)."]}}